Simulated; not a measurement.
{"property": "how strain changes a point defect's energies", "host": "zinc-blende CdTe", "formula": "CdTe", "defect": "a vacancy of Te paired with a vacancy of Te", "symbol": "v_Te–v_Te", "method": "Plane-wave PAW DFT, in a supercell of 256 sites with one k-point away from Γ, Gaussian smearing of 0.01 eV and no symmetry, at 0 K and without vibrations, dispersion or spin–orbit coupling. Each charge starts from its own lowest site, structure and spin, which a search of many sites, rebonded shapes and random moves had found in r²SCAN and HSE06, without strain and with an older build. Other low shapes or spins were tried again here, and any that came lower was taken. HSE06 relaxed the atoms to 0.005 eV/Å without strain, and to 0.01 at each strain of the series. DD-r²SCAN and r²SCAN each moved the atoms again, without strain. Each method has its own lattice and elastic constants, and its cutoff's middle is 390 eV in HSE06, 450 eV in DD-r²SCAN and 450 eV in r²SCAN. DD-r²SCAN is a dielectric-dependent global hybrid on r²SCAN, whose 13.3% of exact exchange is the inverse of r²SCAN's optical permittivity. Each relaxed cell was searched for lower electronic states. A strained one starts from the unstrained structure and magnetic order, so another form may come lower under strain. Dipoles come from the stress less the perfect supercell's, averaged over the defect's own symmetry. Charged formation energies have Kumagai and Oba's correction, with r²SCAN's static permittivity and its slope in the strain. Their dipoles take the band edge's own slope, in place of the program's estimated offset.", "known_error": "Against measurements, and as a share of their mean size, HSE06 missed the volumes of 12 dopants in Si, Ge, GaAs and diamond by 20% on average, the pressure shifts of 16 levels in Si, Ge, GaAs and InP by 19%, and the traceless dipoles of 6 defects in Si and diamond by 26%, with every clear sign right. Most of those levels' shifts are largely the band's own. No other host was checked, and so no oxide or nitride.", "definitions": "Strain and stress are positive in tension. The conventional cell's a lies along x and its b in the plane of x and y, and tensors are listed as xx, yy, zz, yz, xz and xy. The elastic dipole is minus the formation energy's slope in the strain, with the atoms' chemical potentials fixed. The relaxation volume is that energy's slope in the pressure, where 1 Å³ is 6.24 meV/GPa. It's the crystal's change of volume at a fixed number of sites. An atom's listed neighbours are only its nearest, and may leave out bonds that are over about a tenth longer. So these volumes and the series leave out the new site that a vacancy's atom may take elsewhere, which its formation volume and enthalpy would include. A charged defect's values depend on where its electrons go, and have the Fermi level tied to the valence band's top unless they name the conduction band. Where a strain splits either edge, dipoles and slopes take its mean, while the series takes the highest valence state and the lowest conduction one. Under biaxial strain the crystal is a film on the named plane with a free face, and under uniaxial stress a bar along the named direction with free sides, both by linear elasticity. Slopes are for the printed orientation under each equivalent plane or direction. The series takes at each sign the one that lowers the energy most, as if the defect could turn. Each charge is oriented and turned by itself, so the difference of two charges' printed slopes needn't be a level's.", "notes": ["At the charge +4: In the search this pair lay above its separated parts at every Fermi level, so it isn't bound, and would last only while they can't move."], "host_crystal": {"space_group": "F-43m", "a_b_c_Å": {"HSE06": [6.564, 6.564, 6.564], "DD-r²SCAN": [6.542, 6.542, 6.542], "r²SCAN": [6.557, 6.557, 6.557]}, "volume_per_atom_Å3": {"HSE06": 35.35, "DD-r²SCAN": 34.99, "r²SCAN": 35.25}, "bulk_modulus_GPa": {"HSE06": 40, "DD-r²SCAN": 42, "r²SCAN": 40}, "elastic_constants_in_HSE06_GPa": {"C11": 52, "C12": 33, "C44": 20}, "band_gap_eV": {"HSE06": 1.5, "DD-r²SCAN": 1.83, "r²SCAN": 1.17}, "gap_under_pressure_meV_per_GPa": {"HSE06": 86.0, "DD-r²SCAN": 83.7, "r²SCAN": 79.7}, "dipole_to_add_per_unit_charge_for_the_conduction_band_in_HSE06_eV": [3.4, 3.4, 3.4, 0.0, 0.0, 0.0]}, "states": [{"charge": 4, "net_spin_μB": 0, "structure_in_HSE06": {"point_group_within_0.04_Å": "mm2", "in_words": "One Cd lies between the sites, with 2 Te at 2.64 Å. A site of Cd, which in the perfect crystal has 4 neighbours at a mean 2.84 Å, is empty, with 2 Te at 3.15 to 3.16 Å from its middle. A site of Te, which in the perfect crystal has 4 neighbours at a mean 2.84 Å, is empty, with 3 Cd at 3.57 to 3.59 Å from its middle. A second has the same distances. The host's other largest moves are Cd by 0.75 Å, Cd by 0.75 Å, Cd by 0.75 Å and Cd by 0.75 Å.", "nearest_atoms_Å": ["Cd 0.00 0.00 1.84", "Te 1.84 -1.84 2.26", "Te -1.84 1.84 2.26", "Cd 3.70 3.70 0.91", "Cd -3.70 -3.70 0.91", "Cd 0.40 -3.75 -3.23", "Cd 3.75 -0.40 -3.23", "Cd -3.75 0.40 -3.23", "Cd -0.40 3.75 -3.23"]}, "Bader_charges_and_volumes_in_HSE06": "Cd +0.56 e and 31.1 Å³; the perfect host's Cd +0.63 e and 24.9 Å³; the perfect host's Te -0.63 e and 45.7 Å³", "elastic_dipole_eV": {"HSE06": [21.3, 21.3, 21.8, 0.0, 0.0, -0.4], "DD-r²SCAN": [21.8, 21.8, 22.3, 0.0, 0.0, -0.4], "r²SCAN": [21.3, 21.3, 21.8, 0.0, 0.0, -0.3]}, "relaxation_volume_Å3": {"HSE06": 87.0, "DD-r²SCAN": 84.3, "r²SCAN": 85.3}, "relaxation_volume_with_the_Fermi_level_at_the_conduction_band_Å3": {"HSE06": 142.1, "DD-r²SCAN": 138.0, "r²SCAN": 136.3}, "slopes_of_the_formation_energy": {"meV_per_%_of_biaxial_strain": {"(0 0 1)": {"HSE06": -143, "DD-r²SCAN": -138, "r²SCAN": -133}, "(0 1 0), (1 0 0)": {"HSE06": -155, "DD-r²SCAN": -149, "r²SCAN": -144}}, "meV_per_%_of_strain_under_uniaxial_stress": {"[1 1 0]": {"HSE06": -67, "DD-r²SCAN": -65, "r²SCAN": -63}, "[1 -1 0]": {"HSE06": -74, "DD-r²SCAN": -73, "r²SCAN": -70}, "[1 0 -1], [0 1 1], [0 1 -1], [1 0 1]": {"HSE06": -77, "DD-r²SCAN": -74, "r²SCAN": -73}}}}, {"charge": 2, "net_spin_μB": 0, "structure_in_HSE06": {"point_group_within_0.04_Å": "m", "in_words": "One Cd lies between the sites, with 1 Cd at 2.77 Å and 2 Te at 3.02 Å. A site of Cd, which in the perfect crystal has 4 neighbours at a mean 2.84 Å, is empty, with 2 Te at 2.64 Å from its middle. A site of Te, which in the perfect crystal has 4 neighbours at a mean 2.84 Å, is empty, with 3 Cd at 3.55 to 3.56 Å from its middle. A site of Te, which in the perfect crystal has 4 neighbours at a mean 2.84 Å, is empty, with 1 Cd at 2.53 Å and 2 Cd at 3.45 Å from its middle. The host's other largest moves are Cd by 0.72 Å, Cd by 0.72 Å, Cd by 0.70 Å and Cd by 0.61 Å.", "nearest_atoms_Å": ["Cd 0.82 0.85 0.82", "Cd 2.78 0.72 2.78", "Te 1.29 2.32 -1.77", "Te -1.77 2.32 1.29", "Cd 3.43 -2.75 -0.61", "Cd -0.61 -2.75 3.43", "Cd -3.96 1.23 -3.96", "Cd 0.14 -2.83 -4.02", "Cd -4.02 -2.83 0.14"]}, "Bader_charges_and_volumes_in_HSE06": "Cd +0.26 e and 37.7 Å³", "elastic_dipole_eV": {"HSE06": [6.8, 6.5, 6.8, 0.7, -1.3, 0.7], "DD-r²SCAN": [6.2, 5.6, 6.2, 0.7, -1.0, 0.7], "r²SCAN": [5.9, 5.4, 5.9, 0.7, -1.0, 0.7]}, "relaxation_volume_Å3": {"HSE06": 27.1, "DD-r²SCAN": 22.9, "r²SCAN": 22.8}, "relaxation_volume_with_the_Fermi_level_at_the_conduction_band_Å3": {"HSE06": 54.6, "DD-r²SCAN": 49.8, "r²SCAN": 48.3}, "slopes_of_the_formation_energy": {"meV_per_%_of_biaxial_strain": {"(0 0 1), (1 0 0)": {"HSE06": -45, "DD-r²SCAN": -36, "r²SCAN": -33}, "(0 1 0)": {"HSE06": -51, "DD-r²SCAN": -47, "r²SCAN": -46}}, "meV_per_%_of_strain_under_uniaxial_stress": {"[1 1 0], [0 1 1]": {"HSE06": -29, "DD-r²SCAN": -25, "r²SCAN": -23}, "[1 -1 0], [0 1 -1]": {"HSE06": -15, "DD-r²SCAN": -11, "r²SCAN": -10}, "[1 0 -1]": {"HSE06": -38, "DD-r²SCAN": -34, "r²SCAN": -33}, "[1 0 1]": {"HSE06": -12, "DD-r²SCAN": -13, "r²SCAN": -13}}}}, {"charge": 0, "net_spin_μB": 0, "structure_in_HSE06": {"point_group_within_0.04_Å": "m", "in_words": "One Cd lies between the sites, with 1 Cd at 2.77 Å and 2 Te at 2.99 Å. A site of Te, which in the perfect crystal has 4 neighbours at a mean 2.84 Å, is empty, with 1 Cd at 2.46 Å and 2 Cd at 3.45 Å from its middle. A site of Te, which in the perfect crystal has 4 neighbours at a mean 2.84 Å, is empty, with 2 Cd at 1.98 Å and 1 Cd at 3.41 Å from its middle. A site of Cd, which in the perfect crystal has 4 neighbours at a mean 2.84 Å, is empty, with 2 Te at 2.68 Å from its middle. The host's other largest moves are Cd by 0.94 Å, Cd by 0.94 Å, Cd by 0.60 Å and Cd by 0.60 Å.", "nearest_atoms_Å": ["Cd 0.89 -0.78 -0.78", "Cd -2.22 2.95 0.94", "Cd -2.22 0.95 2.95", "Cd 0.70 -2.74 -2.74", "Te 2.34 1.77 -1.32", "Te 2.34 -1.32 1.77", "Cd 1.12 3.88 3.88", "Cd -2.84 0.63 -3.34", "Cd -2.84 -3.34 0.63"]}, "Bader_charges_and_volumes_in_HSE06": "Cd +0.28 e and 37.7 Å³", "elastic_dipole_eV": {"HSE06": [-5.9, -8.6, -8.6, 2.4, -0.9, -0.9], "DD-r²SCAN": [-8.0, -10.4, -10.4, 2.5, -0.9, -0.9], "r²SCAN": [-8.2, -10.4, -10.4, 2.4, -0.9, -0.9]}, "relaxation_volume_Å3": {"HSE06": -31.2, "DD-r²SCAN": -36.8, "r²SCAN": -38.3}, "slopes_of_the_formation_energy": {"meV_per_%_of_biaxial_strain": {"(0 0 1), (0 1 0)": {"HSE06": 34, "DD-r²SCAN": 45, "r²SCAN": 46}, "(1 0 0)": {"HSE06": 95, "DD-r²SCAN": 101, "r²SCAN": 97}}, "meV_per_%_of_strain_under_uniaxial_stress": {"[1 1 0], [1 0 1]": {"HSE06": 25, "DD-r²SCAN": 31, "r²SCAN": 32}, "[1 -1 0], [1 0 -1]": {"HSE06": 8, "DD-r²SCAN": 13, "r²SCAN": 14}, "[0 1 1]": {"HSE06": 23, "DD-r²SCAN": 26, "r²SCAN": 25}, "[0 1 -1]": {"HSE06": 71, "DD-r²SCAN": 75, "r²SCAN": 73}}}}], "levels": [{"transition": "(+4/+2)", "above_the_valence_band_eV": {"HSE06": 0.39, "DD-r²SCAN": 0.41, "r²SCAN": 0.06}, "growth_of_its_distance_from_the_valence_band_meV_per_GPa": {"HSE06": -187, "DD-r²SCAN": -192, "r²SCAN": -195}, "growth_of_its_distance_from_the_conduction_band_meV_per_GPa": {"HSE06": 273, "DD-r²SCAN": 275, "r²SCAN": 275}}, {"transition": "(+2/0)", "above_the_valence_band_eV": {"HSE06": 1.13, "DD-r²SCAN": 1.13, "r²SCAN": 0.76}, "growth_of_its_distance_from_the_valence_band_meV_per_GPa": {"HSE06": -182, "DD-r²SCAN": -186, "r²SCAN": -190}, "growth_of_its_distance_from_the_conduction_band_meV_per_GPa": {"HSE06": 268, "DD-r²SCAN": 270, "r²SCAN": 270}}], "agreement_of_the_methods": "Each of the defect's volumes and slopes has 3 methods. Of the 26 that aren't close to zero, they agree on every sign, and their range is a median 7% of the largest size. They agree on the order of the charges' volumes.", "series_in_HSE06": {"hydrostatic_pressure": {"volume_change_%": [-1.5, 0.0, 1.5], "pressure_GPa": [0.61, 0.0, -0.57], "band_gap_eV": [1.552, 1.501, 1.45], "charge_+4": {"change_in_formation_energy_meV": [318, 0, -324], "the_same_at_the_conduction_band_meV": [524, 0, -526], "mean_distance_from_an_empty_site_of_Te_to_its_neighbours_less_any_that_has_left_its_site_Å": [3.538, 3.583, 3.627]}, "charge_+2": {"change_in_formation_energy_meV": [88, 0, -112], "the_same_at_the_conduction_band_meV": [191, 0, -214], "mean_distance_from_an_empty_site_of_Te_to_its_neighbours_less_any_that_has_left_its_site_Å": [3.287, 3.349, 3.406]}, "charge_0": {"change_in_formation_energy_meV": [-137, 0, 95], "mean_distance_from_an_empty_site_of_Te_to_its_neighbours_less_any_that_has_left_its_site_Å": [2.716, 2.788, 2.853]}, "(+4/+2)_above_the_valence_band_eV": [0.278, 0.392, 0.498], "(+2/0)_above_the_valence_band_eV": [1.013, 1.125, 1.229]}, "biaxial_strain_on_(0 0 1)_unless_another_is_named": {"strain_%": [-2.0, -1.0, 0.0, 1.0, 2.0], "stress_GPa": [-0.88, -0.43, 0.0, 0.41, 0.79], "volume_change_per_unit_strain": 0.7, "band_gap_eV": [1.487, 1.497, 1.501, 1.427, 1.356], "rise_of_the_valence_top_beyond_its_mean_slope_meV": [56, 27, 0, 48, 92], "what_spin–orbit_coupling_would_add_to_that_rise_meV": [2, 1, 0, -23, -43], "charge_+4": {"plane": ["(0 0 1)", "(0 0 1)", null, "(0 1 0)", "(0 1 0)"], "change_in_formation_energy_meV": [468, 240, 0, 29, 17], "the_same_at_the_conduction_band_meV": [414, 225, 0, -266, -561], "mean_distance_from_an_empty_site_of_Te_to_its_neighbours_less_any_that_has_left_its_site_Å": [3.543, 3.562, 3.583, 3.604, 3.625]}, "charge_+2": {"plane": ["(0 0 1)", "(0 0 1)", null, "(0 1 0)", "(0 1 0)"], "change_in_formation_energy_meV": [155, 88, 0, 38, 51], "the_same_at_the_conduction_band_meV": [128, 80, 0, -109, -238], "mean_distance_from_an_empty_site_of_Te_to_its_neighbours_less_any_that_has_left_its_site_Å": [3.287, 3.319, 3.349, 3.375, 3.401]}, "charge_0": {"plane": ["(1 0 0)", "(1 0 0)", null, "(0 0 1)", "(0 0 1)"], "change_in_formation_energy_meV": [-227, -104, 0, 24, 31], "mean_distance_from_an_empty_site_of_Te_to_its_neighbours_less_any_that_has_left_its_site_Å": [2.753, 2.771, 2.788, 2.824, 2.859]}, "(+4/+2)_above_the_valence_band_eV": [0.236, 0.316, 0.392, 0.397, 0.409], "(+2/0)_above_the_valence_band_eV": [0.935, 1.03, 1.125, 1.119, 1.115]}, "uniaxial_stress_along_[1 1 0]_unless_another_is_named": {"strain_%": [-1.0, 0.0, 1.0], "stress_GPa": [-0.42, 0.0, 0.41], "volume_change_per_unit_strain": 0.35, "band_gap_eV": [1.472, 1.501, 1.464], "rise_of_the_valence_top_beyond_its_mean_slope_meV": [40, 0, 24], "what_spin–orbit_coupling_would_add_to_that_rise_meV": [-18, 0, -5], "charge_+4": {"direction": ["[1 1 0]", null, "[1 0 -1]"], "change_in_formation_energy_meV": [222, 0, 13], "the_same_at_the_conduction_band_meV": [108, 0, -134], "mean_distance_from_an_empty_site_of_Te_to_its_neighbours_less_any_that_has_left_its_site_Å": [3.578, 3.583, 3.593]}, "charge_+2": {"direction": ["[1 0 1]", null, "[1 0 -1]"], "change_in_formation_energy_meV": [90, 0, 2], "the_same_at_the_conduction_band_meV": [33, 0, -71], "mean_distance_from_an_empty_site_of_Te_to_its_neighbours_less_any_that_has_left_its_site_Å": [3.345, 3.349, 3.37]}, "charge_0": {"direction": ["[0 1 -1]", null, "[1 -1 0]"], "change_in_formation_energy_meV": [-76, 0, 3], "mean_distance_from_an_empty_site_of_Te_to_its_neighbours_less_any_that_has_left_its_site_Å": [2.78, 2.788, 2.806]}, "(+4/+2)_above_the_valence_band_eV": [0.326, 0.392, 0.387], "(+2/0)_above_the_valence_band_eV": [1.042, 1.125, 1.126]}}, "run_times": ["r²SCAN relaxation and search for lower states of the perfect supercell, in the DFT code (256 atoms): 874 s on 32 vCPUs (Intel Xeon).", "r²SCAN relaxation, in the DFT code, 9 runs (254 atoms): 340 to 1,097 s each on 32 vCPUs (AMD EPYC 9755).", "HSE06 relaxation and search for lower states of the perfect supercell, in the DFT code (256 atoms): 171 s on one H100.", "HSE06 relaxation and search for lower states, in the DFT code, 3 runs (254 atoms): 170 to 178 s each on one H100.", "HSE06 relaxations and searches for lower states under strain of the perfect supercell, in the DFT code, 9 runs (256 atoms): 313 to 651 s each on one H100.", "HSE06 relaxations and searches for lower states under strain, in the DFT code, 3 runs (254 atoms): 1,283 to 1,340 s each on one H100.", "DD-r²SCAN relaxation and search for lower states of the perfect supercell, in the DFT code (256 atoms): 246 s on one H100.", "DD-r²SCAN relaxation and search for lower states, in the DFT code, 3 runs (254 atoms): 255 to 269 s each on one H100.", "r²SCAN relaxation and search for lower states, in the DFT code, 3 runs (254 atoms): 812 to 868 s each on 32 vCPUs (AMD EPYC 9755, Intel Xeon 6975P-C)."]}